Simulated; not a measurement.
{"series": "Local modes of C on a site of P paired with another defect, in zinc-blende InP", "what_changes": "the partner, with the pair's charge", "about": "These values are gathered from the members' own records, and the series may have further members that aren't given here. A pair of members is compared in the methods that have both. The methods disagree on it if two put it in opposite orders, each by more than any stated margin, and it's otherwise too close to tell if one is within that margin. Signs are counted likewise. A percentage is null where the mean size is within the margin. Agreement between methods doesn't show that they're right.", "quantities": [{"quantity": "the harmonic wavenumber of the highest local vibrational mode of the defect's light atoms and their neighbours, in cm⁻¹", "methods_and_checks": ["Plane-wave PAW DFT in VASP, by finite displacements, in cells of 64 to 224 sites. Each method relaxes the defect itself, on one fixed lattice. A mode counts as local only outside the host's phonon bands, so a defect with none may still vibrate faster than one whose mode lies in a gap between them. Another method's value is for the mode that is highest in r²SCAN, though it may not be that method's own highest. It's r²SCAN's value times their ratio, which may be from a smaller cell or fewer k-points. A small v is a vacancy. For modes of heavier atoms, r²SCAN passed a check against 45 measured lines in semiconductors, with none in an oxide. It found no mode for one. Its harmonic values of the rest were 2.0% off on average and 9% at worst, and its changes between defects in one host were 8% off, with the right sign in 269 of the 270 that were over 3%. HSE06 was about 2% off, and PBEsol and RPBE 3 to 4% too low."], "members": [{"member": "C_P–v_P(+2)", "note": "In r²SCAN it lies 70% above the host's phonon bands. The light atom with the largest share is C (95%), which is nearest to In at 2.16 Å and In at 2.23 Å.", "r²SCAN": 582.0, "HSE06": 592.0, "PBEsol": 572.0, "RPBE": 578.0}, {"member": "C_P–v_P(0)", "note": "In r²SCAN it lies 65% above the host's phonon bands. The light atom with the largest share is C (95%), which is nearest to In at 2.18 Å and In at 2.23 Å.", "r²SCAN": 565.0, "HSE06": 572.0, "PBEsol": 550.0, "RPBE": 552.0}, {"member": "C_P–C_P(+2)", "note": "In r²SCAN it lies 445% above the host's phonon bands. The light atom with the largest share is C (51%), which is nearest to C at 1.26 Å and In at 2.30 Å.", "r²SCAN": 1861.0, "HSE06": 1898.0, "PBEsol": 1811.0, "RPBE": 1815.0}, {"member": "C_P–O_P(0)", "note": "In r²SCAN it lies 66% above the host's phonon bands. The light atom with the largest share is C (95%), which is nearest to In at 2.17 Å and In at 2.24 Å. Its form may be metastable in r²SCAN.", "r²SCAN": 567.0, "HSE06": 577.0, "PBEsol": 552.0, "RPBE": 552.0}, {"member": "C_P–Si_In(0)", "note": "In r²SCAN it lies 93% above the host's phonon bands. The light atom with the largest share is C (80%), which is nearest to Si at 1.89 Å and In at 2.31 Å.", "r²SCAN": 658.0, "HSE06": 663.0, "PBEsol": 643.0, "RPBE": 657.0}, {"member": "C_P–P_In(+1)", "note": "In r²SCAN it lies 93% above the host's phonon bands. The light atom with the largest share is C (80%), which is nearest to P at 1.79 Å and In at 2.38 Å.", "r²SCAN": 660.0, "HSE06": 658.0, "PBEsol": 651.0, "RPBE": 658.0}, {"member": "C_P–P_In(-1)", "note": "In r²SCAN it lies 123% above the host's phonon bands. The light atom with the largest share is C (79%), which is nearest to P at 1.74 Å and In at 2.34 Å.", "r²SCAN": 762.0, "HSE06": 771.0, "PBEsol": 670.0, "RPBE": 688.0}, {"member": "C_P–S_P(0)", "note": "In r²SCAN it lies 60% above the host's phonon bands. The light atom with the largest share is C (95%), which is nearest to In at 2.21 Å and In at 2.23 Å.", "r²SCAN": 546.0, "HSE06": 559.0, "PBEsol": 535.0, "RPBE": 540.0}, {"member": "C_P–Se_P(0)", "note": "In r²SCAN it lies 61% above the host's phonon bands. The light atom with the largest share is C (95%), which is nearest to In at 2.20 Å and In at 2.23 Å.", "r²SCAN": 549.0, "HSE06": 557.0, "PBEsol": 529.0, "RPBE": 536.0}, {"member": "C_P–Cd_In(-1)", "note": "In r²SCAN it lies 56% above the host's phonon bands. The light atom with the largest share is C (95%), which is nearest to In at 2.22 Å and In at 2.23 Å. A small gap between its levels may soften it. It's sensitive to the cell's size.", "r²SCAN": 531.0}, {"member": "C_P–Sn_In(0)", "note": "In r²SCAN it lies 56% above the host's phonon bands. The light atom with the largest share is C (95%), which is nearest to Sn at 2.20 Å and In at 2.27 Å.", "r²SCAN": 534.0, "HSE06": 542.0, "PBEsol": 518.0, "RPBE": 527.0}], "agreement": {"margin": 10.0, "all methods": {"on_each_member's_sign": {"agree": 10, "disagree": 0}, "on_each_pair's_order": {"agree": 41, "disagree": 0, "too_close_to_tell": 4}}, "HSE06 against r²SCAN": {"on_each_member's_sign": {"agree": 10, "disagree": 0}, "on_each_pair's_order": {"agree": 42, "disagree": 0, "too_close_to_tell": 3}, "mean_difference": 10.5, "mean_absolute_difference_as_percent_of_the_mean_size": 1.5, "mean_absolute_difference_in_changes_between_members_as_percent_of_their_mean_size": 3.0}, "PBEsol against r²SCAN": {"on_each_member's_sign": {"agree": 10, "disagree": 0}, "on_each_pair's_order": {"agree": 42, "disagree": 0, "too_close_to_tell": 3}, "mean_difference": -25.3, "mean_absolute_difference_as_percent_of_the_mean_size": 3.5, "mean_absolute_difference_in_changes_between_members_as_percent_of_their_mean_size": 7.5}, "RPBE against r²SCAN": {"on_each_member's_sign": {"agree": 10, "disagree": 0}, "on_each_pair's_order": {"agree": 41, "disagree": 0, "too_close_to_tell": 4}, "mean_difference": -18.1, "mean_absolute_difference_as_percent_of_the_mean_size": 2.5, "mean_absolute_difference_in_changes_between_members_as_percent_of_their_mean_size": 7.3}}}]}